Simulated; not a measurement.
{"material": "Im-3m Mo(110) on P6₃/mmc WS₂(0001)", "family": "metals on semiconductors and insulators", "design": {"substrate": "WS2", "film": "Mo", "fit": 1}, "method": "One abrupt interface between two stoichiometric slabs in vacuum, at 0 K, with the film strained to the substrate. Indices are on the axes of each space group's standard setting. Each crystal was relaxed beforehand in r²SCAN+rVV10 in VASP. The learned potential PET-MAD ranked its faces and endings, and with D3 chose the arrangement, and but for magnetic metals and some other magnets set the film's thinning and inner displacements and each slab's far face, which DFT holds as they are. r²SCAN+rVV10 in our DFT code (PAW, 480 eV, dipole correction) relaxed up to 6 Å on each side of the interface, and the same atoms of each slab alone, for up to three pairs of endings. The values are those of the pair with the highest work of separation less the cost of its two cuts, which is the potential's less what the bare slabs gain in DFT. Band edges are those of the unstrained bulk crystals in HSE06, plus any spin–orbit shift from r²SCAN in VASP, lined up by the atoms' potentials in each slab's middle, and followed to the interface along any field there.", "check_against_measurements": {"summary": "The barriers were compared with published measurements on 249 pairs, whatever face was measured and with a pair's two barriers related by its measured gap, and were 0.45 eV off for electrons and 0.53 for holes (root mean square), with the largest misses on wide gaps. Their differences between two substrates under one metal beat predicting none, though for electrons only narrowly without the gaps of over 5 eV, but those between two metals on one substrate didn't: they were 0.44 eV off against 0.38, though 70% of those measured at 0.2 eV or more had the right sign. The works were compared with those of 62 pairs, mostly from liquid drops on ceramics or glass and then raised by 28% (the median by which the solid metals' calculated surface energies exceed their liquids' measured surface tensions), and were 0.76 J/m² too high on average, most of all on nitrides, SiC and diamond, and their differences were worse than predicting none (1.04 against 0.54 J/m²). The dipole is unchecked. Where two metals' barriers were calculated to differ by 0.65 eV or more, the measured difference was typically a third of that, so a ranking of metals is the calculation's, and may not hold in real contacts. The 25 electron barriers that were calculated at 0.6 eV or less, with 1.5 eV or more for holes, were 0.5 eV too low on average. About a fifth of the library was added after this comparison: most of its magnets, ordered alloys and semimetals, every crystal of over 24 atoms, and those with Pr, Nd or a noble gas. Eleven electron barriers with those metals, seven of them Cr's, were then 0.77 eV off, or 0.43 without Cr on BN, which was 2.2 eV too low. Three more were stopped unfinished.", "properties": {"electron barrier": {"bar": "missed, with an error in a change of substrate of 0.63 eV, against a bar of 0.40 and 1.31 for predicting no change", "least_change_taken_as_resolved": "0.65 eV"}, "hole barrier": {"bar": "missed, with an error in a change of substrate of 0.80 eV, against a bar of 0.40 and 1.71 for predicting no change", "least_change_taken_as_resolved": "0.8 eV"}}, "failed": {"a barrier's change between two metals on one substrate": "an error of 0.44 eV, against a bar of 0.40 and 0.38 for predicting no change", "work of separation": "an error in a change of 1.04 J/m², against a bar of 0.45 and 0.54 for predicting no change"}}, "warnings": ["Nothing tests how far the two crystals would react in time, or whether this interface could be grown. Other faces, endings or oxygen contents can give very different values."], "caution": "Some of these results are doubtful; see the notes after them.", "substrate": {"formula": "WS2", "space_group": "P6_3/mmc", "lattice_lengths_A": [3.167, 3.167, 12.419], "face": "(0001)", "cells_in_the_ending": 1, "outer_planes_before_relaxing": "S, W at 1.6 Å", "on_the_relaxed_bare_face": "each element's outermost atom lies at a depth of 0.0 Å for S and 1.6 Å for W", "hse06_gap_eV": 1.5, "r2scan_rvv10_gap_without_spin_orbit_coupling_eV": 1.11, "spin_orbit_coupling_included": true, "bare_ionisation_energy_eV": 5.46, "bare_electron_affinity_eV": 3.95}, "film": {"formula": "Mo", "space_group": "Im-3m", "lattice_lengths_A": [3.149, 3.149, 3.149], "face": "(110)", "cells_in_the_ending": 1, "outer_planes_before_relaxing": "Mo, Mo at 2.2 Å", "note": "The lattice lengths are the unstrained crystal's, and the bare levels the strained film's.", "bare_work_function_eV": 4.63}, "fit": "6 cells of Mo(110) on 5 of WS₂(0001), with [1-1-1] along [1-100], in 43.4 Å² and 96 atoms; the film is strained by +2.7% and +0.6% in the plane and −1.2% along its normal", "values": {"electron_barrier_eV": 0.58, "hole_barrier_eV": 0.92, "work_of_separation_J_per_m2": 1.42, "shortest_distance_across_A": 2.45, "interface_dipole_eV": 0.1}, "standard_errors": {}, "definitions": {"electron_barrier_eV": "The substrate's conduction edge less the Fermi level.", "hole_barrier_eV": "The Fermi level less the substrate's valence edge.", "work_of_separation_J_per_m2": "The energy to part the interface into two relaxed slabs, with the film still strained.", "shortest_distance_across_A": "The shortest distance between an atom of the substrate and one of the film.", "interface_dipole_eV": "How far joining raises the film's levels against the substrate's, from where a common vacuum level puts them."}, "search": ["the learned potential PET-MAD, with D3's dispersion, relaxed 32 placings, and has a work of separation of 1.74 J/m² for this one", "WS₂ ends, before relaxing and in one cell of its face, in S, W at 1.6 Å"], "other_endings": [], "bonding": "shortest distance across 2.45 Å (Mo–S, the film's atom first); contacts within 1.17 times their covalent radii and 0.7 Å of both atoms' shortest: Mo–S 16.1 per nm² at 2.45–2.99 Å", "structure": {"cell_A": [[0.0, 5.486, 0.0], [-7.919, -2.743, 0.0], [0.0, 0.0, 48.0]], "symbols": "S W S S W S S W S S W S S W S S W S S W S S W S S W S S W S S W S S W S S W S S W S S W S S W S S W S S W S S W S S W S Mo Mo Mo Mo Mo Mo Mo Mo Mo Mo Mo Mo Mo Mo Mo Mo Mo Mo Mo Mo Mo Mo Mo Mo Mo Mo Mo Mo Mo Mo Mo Mo Mo Mo Mo Mo", "substrate_atoms": 60, "positions_from_the_learned_potential_A": [[-4.75, 0.91, 6.56], [-6.34, 1.83, 8.12], [-4.75, 0.91, 9.68], [-6.33, 1.83, 12.73], [-4.75, 0.91, 14.3], [-6.33, 1.83, 15.86], [-4.75, 0.91, 18.94], [-6.33, 1.83, 20.5], [-4.75, 0.91, 22.07], [-6.32, 1.81, 25.24], [-4.74, 0.9, 26.81], [-6.36, 1.82, 28.43], [-1.58, 0.91, 6.56], [-3.17, 1.83, 8.12], [-1.58, 0.91, 9.68], [-3.17, 1.83, 12.73], [-1.58, 0.91, 14.3], [-3.17, 1.83, 15.86], [-1.58, 0.91, 18.94], [-3.17, 1.83, 20.5], [-1.58, 0.91, 22.07], [-3.19, 1.83, 25.2], [-1.57, 0.91, 26.72], [-3.1, 1.87, 28.33], [-3.17, 3.66, 6.56], [-4.75, -0.92, 8.12], [-3.17, 3.66, 9.68], [-4.75, -0.91, 12.73], [-3.17, 3.66, 14.3], [-4.75, -0.91, 15.86], [-3.17, 3.66, 18.94], [-4.75, -0.91, 20.5], [-3.17, 3.66, 22.07], [-4.76, -0.9, 25.21], [-3.17, 3.68, 26.74], [-4.76, -0.97, 28.39], [-6.33, -1.83, 6.56], [-0.0, 1.83, 8.12], [-6.33, -1.83, 9.68], [-0.0, 1.83, 12.73], [-6.33, -1.83, 14.3], [-0.0, 1.83, 15.86], [-6.33, -1.83, 18.94], [-0.0, 1.83, 20.5], [-6.33, -1.83, 22.07], [-7.9, -0.91, 25.19], [-6.33, -1.84, 26.76], [-0.0, 1.8, 28.3], [-7.92, 0.91, 6.56], [-1.58, 4.57, 8.12], [-7.92, 0.91, 9.68], [-1.58, 4.57, 12.73], [-0.0, 3.66, 14.3], [-1.58, 4.57, 15.86], [-0.0, 3.66, 18.94], [-1.58, 4.57, 20.5], [-0.0, 3.66, 22.07], [-1.58, 4.56, 25.17], [-0.01, 3.66, 26.77], [-1.62, 4.62, 28.35], [-3.79, -1.2, 41.44], [-5.11, 3.37, 39.37], [-3.8, -1.2, 37.16], [-5.11, 3.37, 34.98], [-3.79, -1.2, 32.76], [-5.07, 3.45, 30.66], [-3.79, 1.54, 41.44], [-5.11, 0.63, 39.37], [-3.8, 1.54, 37.16], [-5.12, 0.63, 34.98], [-3.8, 1.53, 32.75], [-5.14, 0.62, 30.59], [-1.15, 0.63, 41.44], [-2.47, -0.28, 39.37], [-1.16, 0.63, 37.16], [-2.48, -0.27, 34.99], [-1.16, 0.62, 32.79], [-2.4, -0.31, 30.68], [-6.43, 2.46, 41.44], [-7.75, 1.54, 39.37], [-6.44, 2.46, 37.16], [-7.75, 1.54, 34.97], [-6.45, 2.47, 32.75], [-7.72, 1.6, 30.63], [-1.15, 3.37, 41.44], [-2.47, 2.46, 39.37], [-1.16, 3.37, 37.16], [-2.47, 2.46, 34.98], [-1.15, 3.37, 32.8], [-2.53, 2.37, 30.67], [-6.43, -0.29, 41.44], [-7.75, -1.2, 39.37], [-6.44, -0.29, 37.16], [-7.75, -1.2, 34.99], [-6.42, -0.26, 32.76], [-7.8, -1.14, 30.67]], "relaxed_positions_A": [[-4.75, 0.91, 6.56], [-6.34, 1.83, 8.12], [-4.75, 0.91, 9.68], [-6.33, 1.83, 12.73], [-4.75, 0.91, 14.3], [-6.33, 1.83, 15.86], [-4.75, 0.91, 18.94], [-6.33, 1.83, 20.5], [-4.75, 0.91, 22.07], [-6.43, 1.79, 25.2], [-4.87, 0.88, 26.81], [-6.52, 1.81, 28.36], [-1.58, 0.91, 6.56], [-3.17, 1.83, 8.12], [-1.58, 0.91, 9.68], [-3.17, 1.83, 12.73], [-1.58, 0.91, 14.3], [-3.17, 1.83, 15.86], [-1.58, 0.91, 18.94], [-3.17, 1.83, 20.5], [-1.58, 0.91, 22.07], [-3.32, 1.81, 25.19], [-1.69, 0.91, 26.69], [-3.21, 1.86, 28.34], [-3.17, 3.66, 6.56], [-4.75, -0.92, 8.12], [-3.17, 3.66, 9.68], [-4.75, -0.91, 12.73], [-3.17, 3.66, 14.3], [-4.75, -0.91, 15.86], [-3.17, 3.66, 18.94], [-4.75, -0.91, 20.5], [-3.17, 3.66, 22.07], [-4.88, -0.9, 25.19], [-3.29, 3.66, 26.71], [-4.87, -1.02, 28.37], [-6.33, -1.83, 6.56], [-0.0, 1.83, 8.12], [-6.33, -1.83, 9.68], [0.0, 1.83, 12.73], [-6.33, -1.83, 14.3], [0.0, 1.83, 15.86], [-6.33, -1.83, 18.94], [0.0, 1.83, 20.5], [-6.33, -1.83, 22.07], [-8.01, -0.93, 25.15], [-6.45, -1.86, 26.73], [-0.12, 1.8, 28.29], [-7.92, 0.91, 6.56], [-1.58, 4.57, 8.12], [-7.92, 0.91, 9.68], [-1.58, 4.57, 12.73], [0.0, 3.66, 14.3], [-1.58, 4.57, 15.86], [0.0, 3.66, 18.94], [-1.58, 4.57, 20.5], [0.0, 3.66, 22.07], [-1.7, 4.55, 25.15], [-0.14, 3.64, 26.73], [-1.74, 4.6, 28.31], [-3.68, -1.18, 41.5], [-5.0, 3.4, 39.43], [-3.68, -1.18, 37.22], [-5.0, 3.4, 35.0], [-3.68, -1.19, 32.82], [-4.94, 3.46, 30.7], [-3.68, 1.57, 41.5], [-5.0, 0.65, 39.43], [-3.68, 1.57, 37.22], [-5.0, 0.65, 35.0], [-3.68, 1.56, 32.8], [-5.0, 0.69, 30.68], [-1.04, 0.65, 41.5], [-2.36, -0.26, 39.43], [-1.04, 0.65, 37.22], [-2.36, -0.26, 35.01], [-1.04, 0.65, 32.84], [-2.29, -0.32, 30.69], [-6.32, 2.48, 41.5], [-7.64, 1.57, 39.43], [-6.32, 2.48, 37.22], [-7.64, 1.56, 35.01], [-6.33, 2.5, 32.82], [-7.54, 1.62, 30.68], [-1.04, 3.39, 41.5], [-2.36, 2.48, 39.43], [-1.04, 3.39, 37.22], [-2.36, 2.49, 35.01], [-1.04, 3.39, 32.84], [-2.41, 2.41, 30.68], [-6.32, -0.26, 41.5], [-7.64, -1.18, 39.43], [-6.32, -0.26, 37.22], [-7.64, -1.17, 35.02], [-6.29, -0.24, 32.81], [-7.69, -1.14, 30.71]], "largest_force_eV_per_A": 0.065}, "notes_on_the_results": {"known_limit": "Against measurements of liquid metals on crystals with a gap, this method's works of separation did worse than predicting no change. They are those of ideal, clean faces, and can be many times the measured ones, above all on diamond, SiC and nitrides. "}, "run_times": ["structure search with the learned potential PET-MAD and D3 (96 atoms): 79 s on 16 vCPUs (Intel Xeon).", "r²SCAN+rVV10 potentials and edges of a bulk crystal in our DFT code (6 atoms): 7 s on 16 vCPUs (AMD EPYC).", "HSE06 band edges of a bulk crystal in our DFT code (6 atoms): 10 s on 16 vCPUs (AMD EPYC).", "r²SCAN+rVV10 relaxation of a slab in our DFT code, 3 runs (36 to 96 atoms): 40 to 355 s each on 16 vCPUs (Intel Xeon).", "r²SCAN+rVV10 single point of a slab in our DFT code, 3 runs (36 to 96 atoms): 12 to 142 s each on 16 vCPUs (AMD EPYC)."]}